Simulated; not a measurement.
{"series": "Wet etching by water, helped by NH₃, with 3 further water molecules: Si–OSi(OH)₃, with OH or F on the centre", "what_changes": "the number of F groups on the centre", "about": "These values are gathered from the members' own records, and the series may have further members that aren't given here. A pair of members is compared in the methods that have both. The methods disagree on it if two put it in opposite orders, each by more than any stated margin, and it's otherwise too close to tell if one is within that margin. Signs are counted likewise. A percentage is null where the mean size is within the margin. Agreement between methods doesn't show that they're right.", "quantities": [{"quantity": "the free-energy barrier at 25 °C, in kJ/mol, as the largest rise from the separate reactants, their complex or an intermediate", "methods_and_checks": ["Each cluster is a free molecule, whose name gives the bond that breaks after a dash, or as atoms 1 and 2 of its SMILES, and one step's rate isn't a film's etch rate. The functionals' values are def2-TZVPD single points by PySCF 2.15.1, in SMD water unless another continuum is named, on B3LYP-D4's structures, which a learned potential proposed, and with B3LYP-D4's vibrations. Any CCSD(T) is Psi4 1.11's DLPNO, with MP2's correction to the basis limit and ωB97M-V's solvation. The separate reactants are the cluster alone, and the etchant with its waters, each at 1 mol/L but for water, which is pure. Every method's barrier is along the path whose top is the lowest found by ωB97M-V, though it may start from a minimum beside that path, and every method's highest free energy is on that same path, which needn't be the lowest by the other methods. These calculations missed their check against measurements. ωB97M-V's barriers are 13 kJ/mol (17%) off on average for molecules in water, and order 49 of 53 clearly different pairs rightly, but its differences are about as far off as the measured ones are large. Against films' etch rates it's 27 kJ/mol (30%) off for Si, Ge and their compounds, and 44 (54%) too low for metals' oxides. It orders only 24 of 35 clear pairs of films rightly, and wrongly makes nitride faster than silica in dilute HF, and Ge slower than Si in H₂O₂.", "Water's own path also runs in such a bath, so a barrier above water's doesn't mean that this etchant slows the step."], "members": [{"member": "Si(OH)₃–OSi(OH)₃", "note": "Associative.", "ωB97M-V": 53.9, "PBE0-D3(BJ)": 61.0, "r²SCAN-D4": 60.7, "LC-ωPBE-D3(BJ)": 56.8, "ωB97M-V in C-PCM": 55.7}, {"member": "Si(OH)₂F–OSi(OH)₃", "note": "Associative.", "ωB97M-V": 42.1, "PBE0-D3(BJ)": 49.4, "r²SCAN-D4": 44.1, "LC-ωPBE-D3(BJ)": 46.1, "ωB97M-V in C-PCM": 46.6}, {"member": "Si(OH)F₂–OSi(OH)₃", "note": "Associative.", "ωB97M-V": 56.7, "PBE0-D3(BJ)": 53.0, "r²SCAN-D4": 49.3, "LC-ωPBE-D3(BJ)": 57.7, "ωB97M-V in C-PCM": 54.7}, {"member": "SiF₃–OSi(OH)₃", "note": "Associative.", "ωB97M-V": 64.8, "PBE0-D3(BJ)": 63.1, "r²SCAN-D4": 58.2, "LC-ωPBE-D3(BJ)": 60.5, "ωB97M-V in C-PCM": 71.8}], "agreement": {"margin": 4.0, "all methods": {"on_each_member's_sign": {"agree": 4, "disagree": 0}, "on_each_pair's_order": {"agree": 2, "disagree": 0, "too_close_to_tell": 4}}, "PBE0-D3(BJ) against ωB97M-V": {"on_each_member's_sign": {"agree": 4, "disagree": 0}, "on_each_pair's_order": {"agree": 3, "disagree": 0, "too_close_to_tell": 3}, "mean_difference": 2.25, "mean_absolute_difference_as_percent_of_the_mean_size": 9.1, "mean_absolute_difference_in_changes_between_members_as_percent_of_their_mean_size": 59.0}, "r²SCAN-D4 against ωB97M-V": {"on_each_member's_sign": {"agree": 4, "disagree": 0}, "on_each_pair's_order": {"agree": 4, "disagree": 0, "too_close_to_tell": 2}, "mean_difference": -1.3, "mean_absolute_difference_as_percent_of_the_mean_size": 10.5, "mean_absolute_difference_in_changes_between_members_as_percent_of_their_mean_size": 72.2}, "LC-ωPBE-D3(BJ) against ωB97M-V": {"on_each_member's_sign": {"agree": 4, "disagree": 0}, "on_each_pair's_order": {"agree": 3, "disagree": 0, "too_close_to_tell": 3}, "mean_difference": 0.9, "mean_absolute_difference_as_percent_of_the_mean_size": 5.6, "mean_absolute_difference_in_changes_between_members_as_percent_of_their_mean_size": 37.8}, "ωB97M-V in C-PCM against ωB97M-V": {"on_each_member's_sign": {"agree": 4, "disagree": 0}, "on_each_pair's_order": {"agree": 5, "disagree": 0, "too_close_to_tell": 1}, "mean_difference": 2.83, "mean_absolute_difference_as_percent_of_the_mean_size": 7.0, "mean_absolute_difference_in_changes_between_members_as_percent_of_their_mean_size": 41.9}}}, {"quantity": "the path's highest free energy above the separate reactants at 25 °C, in kJ/mol", "methods_and_checks": ["Each cluster is a free molecule, whose name gives the bond that breaks after a dash, or as atoms 1 and 2 of its SMILES, and one step's rate isn't a film's etch rate. The functionals' values are def2-TZVPD single points by PySCF 2.15.1, in SMD water unless another continuum is named, on B3LYP-D4's structures, which a learned potential proposed, and with B3LYP-D4's vibrations. Any CCSD(T) is Psi4 1.11's DLPNO, with MP2's correction to the basis limit and ωB97M-V's solvation. The separate reactants are the cluster alone, and the etchant with its waters, each at 1 mol/L but for water, which is pure. Every method's barrier is along the path whose top is the lowest found by ωB97M-V, though it may start from a minimum beside that path, and every method's highest free energy is on that same path, which needn't be the lowest by the other methods. These calculations missed their check against measurements. ωB97M-V's barriers are 13 kJ/mol (17%) off on average for molecules in water, and order 49 of 53 clearly different pairs rightly, but its differences are about as far off as the measured ones are large. Against films' etch rates it's 27 kJ/mol (30%) off for Si, Ge and their compounds, and 44 (54%) too low for metals' oxides. It orders only 24 of 35 clear pairs of films rightly, and wrongly makes nitride faster than silica in dilute HF, and Ge slower than Si in H₂O₂.", "Water's own path also runs in such a bath, so a barrier above water's doesn't mean that this etchant slows the step."], "members": [{"member": "Si(OH)₃–OSi(OH)₃", "ωB97M-V": 53.9, "PBE0-D3(BJ)": 50.7, "r²SCAN-D4": 44.5, "LC-ωPBE-D3(BJ)": 55.6, "ωB97M-V in C-PCM": 55.7}, {"member": "Si(OH)₂F–OSi(OH)₃", "ωB97M-V": 37.9, "PBE0-D3(BJ)": 35.9, "r²SCAN-D4": 27.1, "LC-ωPBE-D3(BJ)": 41.3, "ωB97M-V in C-PCM": 43.0}, {"member": "Si(OH)F₂–OSi(OH)₃", "ωB97M-V": 24.4, "PBE0-D3(BJ)": 21.6, "r²SCAN-D4": 11.8, "LC-ωPBE-D3(BJ)": 25.3, "ωB97M-V in C-PCM": 26.4}, {"member": "SiF₃–OSi(OH)₃", "ωB97M-V": 14.8, "PBE0-D3(BJ)": 14.4, "r²SCAN-D4": 4.0, "LC-ωPBE-D3(BJ)": 13.7, "ωB97M-V in C-PCM": 26.3}], "agreement": {"margin": 4.0, "all methods": {"on_each_member's_sign": {"agree": 3, "disagree": 0, "too_close_to_tell": 1}, "on_each_pair's_order": {"agree": 5, "disagree": 0, "too_close_to_tell": 1}}, "PBE0-D3(BJ) against ωB97M-V": {"on_each_member's_sign": {"agree": 4, "disagree": 0}, "on_each_pair's_order": {"agree": 6, "disagree": 0}, "mean_difference": -2.1, "mean_absolute_difference_as_percent_of_the_mean_size": 6.4, "mean_absolute_difference_in_changes_between_members_as_percent_of_their_mean_size": 7.0}, "r²SCAN-D4 against ωB97M-V": {"on_each_member's_sign": {"agree": 3, "disagree": 0, "too_close_to_tell": 1}, "on_each_pair's_order": {"agree": 6, "disagree": 0}, "mean_difference": -10.9, "mean_absolute_difference_as_percent_of_the_mean_size": 33.3, "mean_absolute_difference_in_changes_between_members_as_percent_of_their_mean_size": 7.3}, "LC-ωPBE-D3(BJ) against ωB97M-V": {"on_each_member's_sign": {"agree": 4, "disagree": 0}, "on_each_pair's_order": {"agree": 6, "disagree": 0}, "mean_difference": 1.23, "mean_absolute_difference_as_percent_of_the_mean_size": 5.4, "mean_absolute_difference_in_changes_between_members_as_percent_of_their_mean_size": 10.9}, "ωB97M-V in C-PCM against ωB97M-V": {"on_each_member's_sign": {"agree": 4, "disagree": 0}, "on_each_pair's_order": {"agree": 5, "disagree": 0, "too_close_to_tell": 1}, "mean_difference": 5.1, "mean_absolute_difference_as_percent_of_the_mean_size": 15.6, "mean_absolute_difference_in_changes_between_members_as_percent_of_their_mean_size": 24.6}}}]}